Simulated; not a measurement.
{"material": "Fm-3m Pt(111) on Pnma SrCaSi(001)", "family": "metals on semiconductors and insulators", "design": {"substrate": "SrCaSi", "film": "Pt", "fit": 1}, "method": "One abrupt interface between two stoichiometric slabs in vacuum, at 0 K, with the film strained to the substrate. Indices are on the axes of each space group's standard setting. Each crystal was relaxed beforehand in r²SCAN+rVV10 in VASP. The learned potential PET-MAD ranked its faces and endings, and with D3 chose the arrangement, and but for magnetic metals and some other magnets set the film's thinning and inner displacements and each slab's far face, which DFT holds as they are. r²SCAN+rVV10 in our DFT code (PAW, 480 eV, dipole correction) relaxed up to 6 Å on each side of the interface, and the same atoms of each slab alone, for up to three pairs of endings. The values are those of the pair with the highest work of separation less the cost of its two cuts, which is the potential's less what the bare slabs gain in DFT. Band edges are those of the unstrained bulk crystals in HSE06, plus any spin–orbit shift from r²SCAN in VASP, lined up by the atoms' potentials in each slab's middle, and followed to the interface along any field there.", "check_against_measurements": {"summary": "The barriers were compared with published measurements on 249 pairs, whatever face was measured and with a pair's two barriers related by its measured gap, and were 0.45 eV off for electrons and 0.53 for holes (root mean square), with the largest misses on wide gaps. Their differences between two substrates under one metal beat predicting none, though for electrons only narrowly without the gaps of over 5 eV, but those between two metals on one substrate didn't: they were 0.44 eV off against 0.38, though 70% of those measured at 0.2 eV or more had the right sign. The works were compared with those of 62 pairs, mostly from liquid drops on ceramics or glass and then raised by 28% (the median by which the solid metals' calculated surface energies exceed their liquids' measured surface tensions), and were 0.76 J/m² too high on average, most of all on nitrides, SiC and diamond, and their differences were worse than predicting none (1.04 against 0.54 J/m²). The dipole is unchecked. Where two metals' barriers were calculated to differ by 0.65 eV or more, the measured difference was typically a third of that, so a ranking of metals is the calculation's, and may not hold in real contacts. The 25 electron barriers that were calculated at 0.6 eV or less, with 1.5 eV or more for holes, were 0.5 eV too low on average. About a fifth of the library was added after this comparison: most of its magnets, ordered alloys and semimetals, every crystal of over 24 atoms, and those with Pr, Nd or a noble gas. Eleven electron barriers with those metals, seven of them Cr's, were then 0.77 eV off, or 0.43 without Cr on BN, which was 2.2 eV too low. Three more were stopped unfinished.", "properties": {"electron barrier": {"bar": "missed, with an error in a change of substrate of 0.63 eV, against a bar of 0.40 and 1.31 for predicting no change", "least_change_taken_as_resolved": "0.65 eV"}, "hole barrier": {"bar": "missed, with an error in a change of substrate of 0.80 eV, against a bar of 0.40 and 1.71 for predicting no change", "least_change_taken_as_resolved": "0.8 eV"}}, "failed": {"a barrier's change between two metals on one substrate": "an error of 0.44 eV, against a bar of 0.40 and 0.38 for predicting no change", "work of separation": "an error in a change of 1.04 J/m², against a bar of 0.45 and 0.54 for predicting no change"}}, "known_limit": "Against measurements of liquid metals on crystals with a gap, this method's works of separation did worse than predicting no change. They are those of ideal, clean faces, and can be many times the measured ones, above all on diamond, SiC and nitrides.", "warnings": ["Nothing tests how far the two crystals would react in time, or whether this interface could be grown. Other faces, endings or oxygen contents can give very different values."], "caution": "Some of these results are doubtful; see the notes after them.", "substrate": {"formula": "SrCaSi", "space_group": "Pnma", "lattice_lengths_A": [8.066, 4.911, 9.105], "face": "(001)", "cells_in_the_ending": 1, "outer_planes_before_relaxing": "Sr, CaSi at 0.8 Å, CaSi at 2.5 Å", "on_the_relaxed_bare_face": "each element's outermost atom lies at a depth of 0.0 Å for Sr, 0.8 Å for Si and 0.8 Å for Ca", "hse06_gap_eV": 0.84, "r2scan_rvv10_gap_without_spin_orbit_coupling_eV": 0.67, "spin_orbit_coupling_included": true, "bare_ionisation_energy_eV": 2.72, "bare_electron_affinity_eV": 1.88}, "film": {"formula": "Pt", "space_group": "Fm-3m", "lattice_lengths_A": [3.935, 3.935, 3.935], "face": "(111)", "cells_in_the_ending": 1, "outer_planes_before_relaxing": "Pt, Pt at 2.3 Å", "note": "The lattice lengths are the unstrained crystal's, and the bare levels the strained film's.", "bare_work_function_eV": 5.86}, "fit": "6 cells of Pt(111) on 1 of SrCaSi(001), with [1-21] along [010], in 39.6 Å² and 66 atoms; the film is strained by +1.9% and −3.4% in the plane and +1.1% along its normal", "values": {"electron_barrier_eV": 0.6, "hole_barrier_eV": 0.24, "work_of_separation_J_per_m2": 3.21, "shortest_distance_across_A": 2.34, "interface_dipole_eV": 3.39}, "standard_errors": {}, "definitions": {"electron_barrier_eV": "The substrate's conduction edge less the Fermi level.", "hole_barrier_eV": "The Fermi level less the substrate's valence edge.", "work_of_separation_J_per_m2": "The energy to part the interface into two relaxed slabs, with the film still strained.", "shortest_distance_across_A": "The shortest distance between an atom of the substrate and one of the film.", "interface_dipole_eV": "How far joining raises the film's levels against the substrate's, from where a common vacuum level puts them."}, "search": ["the learned potential PET-MAD, with D3's dispersion, relaxed 32 placings, and has a work of separation of 3.21 J/m² for this one", "SrCaSi ends, before relaxing and in one cell of its face, in Sr, CaSi at 0.8 Å, CaSi at 2.5 Å"], "other_endings": [], "bonding": "shortest distance across 2.34 Å (Pt–Si, the film's atom first); contacts within 1.17 times their covalent radii and 0.7 Å of both atoms' shortest: Pt–Si 7.6 per nm² at 2.34–2.37 Å, Pt–Ca 10.1 per nm² at 2.79–3.05 Å, Pt–Sr 7.6 per nm² at 2.81–3.36 Å", "structure": {"cell_A": [[4.911, 0.0, 0.0], [0.0, 8.066, 0.0], [0.0, 0.0, 48.0]], "symbols": "Sr Si Ca Ca Si Sr Sr Si Ca Ca Si Sr Sr Si Ca Ca Si Sr Sr Si Ca Ca Si Sr Sr Si Ca Ca Si Sr Pt Pt Pt Pt Pt Pt Pt Pt Pt Pt Pt Pt Pt Pt Pt Pt Pt Pt Pt Pt Pt Pt Pt Pt Pt Pt Pt Pt Pt Pt Pt Pt Pt Pt Pt Pt", "substrate_atoms": 30, "positions_from_the_learned_potential_A": [[3.68, 3.73, 6.69], [1.23, 1.97, 7.51], [1.22, 7.08, 7.52], [3.68, 1.13, 8.97], [3.68, 6.14, 9.13], [1.23, 3.94, 9.91], [1.23, 7.95, 11.19], [3.68, 2.15, 11.86], [3.68, 5.22, 12.15], [1.23, 2.84, 13.5], [1.23, 5.91, 13.79], [3.68, 0.17, 14.46], [3.68, 4.21, 15.75], [1.23, 1.88, 16.41], [1.23, 6.87, 16.7], [3.68, 1.19, 18.05], [3.68, 6.19, 18.34], [1.23, 3.86, 19.01], [1.23, 7.89, 20.3], [3.68, 2.15, 20.97], [3.68, 5.22, 21.26], [1.23, 2.84, 22.61], [1.23, 5.91, 22.9], [3.69, 0.17, 23.72], [3.69, 4.41, 24.69], [1.22, 1.82, 25.34], [1.25, 7.46, 27.01], [3.68, 1.54, 27.37], [3.67, 5.98, 27.96], [1.21, 3.98, 27.48], [0.43, 3.47, 41.31], [1.25, 2.12, 38.99], [4.53, 4.81, 36.72], [0.48, 3.47, 34.48], [1.33, 2.09, 32.23], [4.65, 2.15, 29.88], [0.43, 6.16, 41.31], [1.25, 4.81, 38.99], [4.53, 7.5, 36.72], [0.46, 6.16, 34.42], [1.3, 4.83, 32.15], [4.55, 4.8, 29.82], [2.89, 4.81, 41.31], [3.71, 3.47, 38.99], [2.08, 6.16, 36.72], [2.92, 4.82, 34.46], [3.82, 3.47, 32.23], [2.2, 3.39, 30.01], [0.43, 0.78, 41.31], [1.25, 7.5, 38.99], [4.53, 2.12, 36.72], [0.45, 0.77, 34.43], [1.25, 7.49, 32.04], [4.56, 7.56, 29.5], [2.89, 7.5, 41.31], [3.71, 6.16, 38.99], [2.08, 0.78, 36.72], [2.9, 7.5, 34.41], [3.72, 6.17, 32.12], [2.06, 6.14, 29.66], [2.89, 2.12, 41.31], [3.71, 0.78, 38.99], [2.08, 3.47, 36.72], [2.93, 2.11, 34.47], [3.73, 0.75, 32.09], [2.09, 0.78, 29.66]], "relaxed_positions_A": [[3.68, 3.73, 6.69], [1.23, 1.97, 7.51], [1.22, 7.08, 7.52], [3.68, 1.13, 8.97], [3.68, 6.14, 9.13], [1.23, 3.94, 9.91], [1.23, 7.95, 11.19], [3.68, 2.15, 11.86], [3.68, 5.22, 12.15], [1.23, 2.84, 13.5], [1.23, 5.91, 13.79], [3.68, 0.17, 14.46], [3.68, 4.21, 15.75], [1.23, 1.88, 16.41], [1.23, 6.87, 16.7], [3.68, 1.19, 18.05], [3.68, 6.19, 18.34], [1.23, 3.86, 19.01], [1.23, 7.89, 20.3], [3.68, 2.15, 20.97], [3.68, 5.22, 21.26], [1.23, 2.84, 22.61], [1.23, 5.91, 22.9], [3.69, 0.17, 23.69], [3.68, 4.4, 24.65], [1.23, 1.83, 25.37], [1.25, 7.49, 27.08], [3.68, 1.58, 27.39], [3.68, 5.97, 28.06], [1.21, 3.99, 27.52], [0.35, 3.46, 41.32], [1.17, 2.11, 39.01], [4.45, 4.8, 36.74], [0.47, 3.46, 34.51], [1.36, 2.08, 32.26], [4.67, 2.17, 29.93], [0.35, 6.15, 41.32], [1.17, 4.8, 39.01], [4.45, 7.49, 36.74], [0.41, 6.15, 34.45], [1.32, 4.82, 32.21], [4.57, 4.83, 29.91], [2.8, 4.8, 41.32], [3.62, 3.46, 39.01], [1.99, 6.15, 36.74], [2.9, 4.81, 34.5], [3.85, 3.46, 32.29], [2.24, 3.42, 30.07], [0.35, 0.77, 41.32], [1.17, 7.49, 39.01], [4.45, 2.11, 36.74], [0.41, 0.75, 34.45], [1.23, 7.49, 32.06], [4.57, 7.59, 29.55], [2.8, 7.49, 41.32], [3.62, 6.15, 39.01], [1.99, 0.77, 36.74], [2.84, 7.49, 34.43], [3.7, 6.17, 32.17], [2.06, 6.18, 29.73], [2.8, 2.11, 41.32], [3.62, 0.77, 39.01], [1.99, 3.46, 36.74], [2.91, 2.1, 34.5], [3.73, 0.74, 32.12], [2.11, 0.81, 29.66]], "largest_force_eV_per_A": 0.02}, "notes_on_the_results": {"warnings": ["The joined cell has rearranged, moving an atom of Ca in SrCaSi by 1.4 Å, and another search could end elsewhere."]}, "run_times": ["structure search with the learned potential PET-MAD and D3 (66 atoms): 102 s on 16 vCPUs (AMD EPYC).", "r²SCAN+rVV10 potentials and edges of a bulk crystal in our DFT code (12 atoms): 6 s on 16 vCPUs (AMD EPYC).", "HSE06 band edges of a bulk crystal in our DFT code (12 atoms): 9 s on 16 vCPUs (AMD EPYC).", "r²SCAN+rVV10 relaxation of a slab in our DFT code, 3 runs (30 to 66 atoms): 22 to 562 s each on 16 vCPUs (AMD EPYC, Intel Xeon).", "r²SCAN+rVV10 single point of a slab in our DFT code, 3 runs (30 to 66 atoms): 43 to 386 s each on 16 vCPUs (AMD EPYC, Intel Xeon)."]}